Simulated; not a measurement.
{"formula": "NbMn4Pt15", "space_group": "P4/mmm", "property": "orbital make-up of the electronic states", "method": {"name": "r²SCAN, with Löwdin's projections of the states", "program": "our DFT code", "known_error": "In our tests on 61 crystals, our DFT code and VASP agreed within 0.05 eV on a centre and 1 point on a share nine times in ten, but another choice of orbitals often changes a share by 10 to 60% of itself, and typically moves a centre by 0.1 eV, or by 0.3 for an early metal's d and 0.7 for a metal's p."}, "notes": ["Our DFT code projects the states on free atoms' orbitals, made orthogonal by Löwdin's method, and our own script averages over energy, so counts and shares are approximate.", "A shell's centre is the mean energy of the middle 80% of its filled states, over all its element's atoms, and its marks are the means around their 10% and 90% points. Its count includes its share of the bonds, so a formally empty shell has one too.", "Energies are from the Fermi level, and states are counted down to −12 eV, or −17 for Nb 4d. A shell may have gaps between its marks, so its centre is a mean and needn't be a level. Weight in a distant band can pull a mark far out, and the centre too.", "Densities of states are of both spins, and are converged to about 5%, except beside narrow peaks and in dips. Those at the Fermi level are averaged over about 0.1 eV, so beside a steep edge they take in its tail.", "The rest of the states lies in shells that aren't named, such as most elements' outer s, or in no orbital, as between the atoms. Most metals' empty p shells aren't projected on, so their neighbours' counts and shares take in part of that weight.", "These states are calculated without spin–orbit coupling, which would split Pt 5d.", "The remaining notes are on the crystal's structure and ground state.", "r²SCAN can give a metal moments that are too large, or that the real one lacks, and can choose the wrong order."], "caution": "The crystal's structure or ground state is in some doubt; see the notes after the results.", "structure": {"cell": {"a": 3.927, "c": 19.59}, "sites": [["Nb", "1a", 0, 0, 0], ["Mn", "2g", 0, 0, 0.2042], ["Mn", "2g", 0, 0, 0.4009], ["Pt", "1c", 0.5, 0.5, 0], ["Pt", "2e", 0, 0.5, 0.5], ["Pt", "2h", 0.5, 0.5, 0.2009], ["Pt", "2h", 0.5, 0.5, 0.4007], ["Pt", "4i", 0, 0.5, 0.0998], ["Pt", "4i", 0, 0.5, 0.3014]], "relaxed_in": "r²SCAN", "starting_structure": "a guess, made by putting other elements into another crystal's structure, and relaxing or resizing it with learned potentials"}, "values": {"filled_shells": {"Nb 4d": {"electrons_per_atom": 4.1, "centre_eV": -3.93, "lower_mark_eV": -6.8, "upper_mark_eV": -0.9}, "Mn 3d": {"electrons_per_atom": 5.5, "centre_eV": -2.88, "lower_mark_eV": -5.2, "upper_mark_eV": -0.9}, "Pt 5d": {"electrons_per_atom": 9.0, "centre_eV": -3.55, "lower_mark_eV": -6.0, "upper_mark_eV": -1.0}}, "states_at_the_fermi_level_per_eV_per_atom": 0.65, "mean_states_per_eV_per_atom_in_ranges_from_the_fermi_level": {"−1.5 to 0 eV": 0.97, "−0.3 to 0 eV": 0.72, "0 to 0.3 eV": 0.55, "0 to 1.5 eV": 0.43}, "shares_at_the_fermi_level_percent": {"Pt 5d": 82, "Mn 3d": 5, "Nb 4d": 3, "the rest": 10}, "states_at_the_fermi_level_per_eV_per_atom_of_its_element": {"Nb 4d": 0.44, "Mn 3d": 0.16, "Pt 5d": 0.71}}, "ground_state": {"method": "r²SCAN", "program": "our DFT code", "energy_above_hull_meV_per_atom": 3, "magnetic_order": "ferromagnetic", "kind_of_order_is_decided_in_this_method": false}, "notes_on_the_results": {"notes": ["Within 1.5 eV of the Fermi level the density of states, per eV and atom and averaged over about 0.1 eV, is highest (1.36) at −0.85 eV. Within 1.5 eV of the Fermi level it is lowest (0.27) at +0.80 eV.", "The remaining notes are on the crystal's structure and ground state.", "The magnetic order is undecided, since the lowest states are too close to rank with confidence."]}, "run_times": {"this_property": ["Our DFT code, r²SCAN single point with density of states (20 atoms, 243 k-points, 1,156-point k-mesh for the density of states, spin-polarised): 2.9 min on 16 vCPUs (Intel Xeon)."]}}